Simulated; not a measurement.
{"formula": "Sr6TiIr2O12", "space_group": "C2/m", "property": "phonon spectrum", "method": {"name": "harmonic phonons by finite displacements in r²SCAN", "program": "Our DFT code for the forces and phonopy 4.13 for the interpolation, with our own scripts for the force constants and sums", "known_error": "In our tests of r²SCAN, 11 of 136 crystals with a measured structure had an imaginary mode, and in 7 crystals whose lowest mode was at 20i to 73i cm⁻¹, VASP's lay within 9 cm⁻¹ of it."}, "notes": ["The force constants are from frozen waves at 8 distinct wavevectors, on a superlattice that is at least 11 Å across.", "Its magnetic state has less symmetry than its space group, as has any distortion that comes with it, which can split modes, and where it makes two kinds of one named point, the softer is listed.", "The electrons are smeared by 0.15 eV, which weakens any anomaly that comes from the Fermi surface.", "The zone's boundary is listed only where a wave doubles the cell.", "The k-points can move a metal's low modes far: in our tests a denser mesh raised one by half in one metal, and made a large imaginary one real in another.", "The spectrum is that of this magnetic state, and weak moments that the real metal lacks could hide an instability.", "The dispersion's lines are in the reciprocal axes of the conventional cell, and run from Γ up to the wave that doubles the primitive cell. A point with * is interpolated, which is least sure for the lowest branches, and can make a real mode imaginary. The moments make some equivalent directions unlike. Each line is only one of those, and its indices don't say which.", "A negative frequency is an imaginary one.", "Wavevectors q are in the reciprocal axes of the conventional cell.", "The values leave out spin–orbit coupling.", "The remaining notes are on the crystal's structure and ground state.", "Without a U, r²SCAN can turn an insulating oxide or halide with moments into a metal.", "The magnetic orders were compared without spin–orbit coupling, which is strong on Ir, and can change which is lowest.", "r²SCAN can give a metal moments that are too large, or that the real one lacks, and can choose the wrong order."], "caution": "Some of these results are doubtful; see the notes after them.", "values": {"has_imaginary_modes": true, "most_imaginary_frequency_cm-1": -81, "most_imaginary_at": "q = (1/2, 1/2, 1/2)", "highest_frequency_cm-1": 831, "optical_frequencies_at_gamma_cm-1": [-68, 90, 91, 94, 109, 111, 111, 112, 117, 120, 124, 125, 128, 141, 141, 144, 155, 155, 162, 169, 173, 176, 178, 202, 210, 223, 224, 225, 226, 236, 240, 244, 262, 263, 275, 287, 317, 320, 322, 329, 329, 330, 351, 361, 377, 387, 394, 423, 445, 481, 496, 515, 524, 578, 625, 640, 692, 698, 809, 827], "frequencies_at_zone_boundary_cm-1": {"q = (1/2, 1/2, 1/2)": [-81, 82, 87, 96, 96, 99, 102, 108, 110, 112, 117, 120, 121, 130, 132, 138, 142, 147, 148, 158, 161, 172, 176, 182, 182, 184, 198, 199, 204, 228, 233, 241, 246, 251, 256, 277, 279, 292, 306, 308, 311, 322, 328, 333, 335, 387, 391, 396, 405, 406, 410, 454, 467, 517, 529, 545, 557, 623, 654, 680, 765, 779, 804], "q = (1, 0, 1/2)": [-77, -5, 74, 77, 85, 87, 91, 104, 105, 109, 111, 112, 125, 125, 128, 133, 139, 140, 141, 154, 158, 159, 162, 167, 167, 189, 190, 193, 200, 214, 227, 231, 251, 257, 259, 262, 277, 282, 300, 305, 317, 319, 321, 327, 348, 361, 375, 380, 393, 421, 422, 450, 451, 512, 516, 560, 565, 658, 662, 684, 723, 803, 825], "q = (1/2, 1/2, 0)": [-76, 82, 86, 89, 91, 97, 99, 104, 107, 114, 118, 120, 122, 127, 130, 130, 136, 147, 149, 153, 166, 171, 176, 181, 186, 195, 204, 210, 215, 233, 239, 240, 244, 244, 267, 274, 282, 290, 302, 306, 316, 317, 327, 330, 334, 358, 390, 395, 399, 404, 411, 448, 479, 506, 517, 530, 568, 623, 654, 680, 765, 779, 806], "q = (1, 0, 0)": [-75, -12, 64, 69, 72, 74, 93, 100, 108, 110, 111, 113, 116, 117, 128, 129, 136, 138, 140, 148, 158, 162, 167, 171, 175, 201, 202, 205, 205, 217, 227, 236, 246, 254, 259, 261, 277, 279, 295, 299, 319, 324, 326, 326, 339, 365, 366, 377, 395, 395, 421, 444, 469, 504, 505, 553, 570, 658, 662, 684, 723, 803, 829], "q = (0, 0, 1/2)": [-72, 64, 66, 86, 90, 91, 93, 96, 103, 112, 117, 119, 120, 123, 127, 132, 134, 138, 141, 156, 159, 165, 169, 170, 174, 178, 195, 202, 207, 217, 219, 220, 223, 246, 252, 264, 269, 283, 294, 310, 318, 323, 326, 331, 335, 348, 369, 380, 391, 416, 422, 447, 460, 510, 522, 541, 590, 625, 640, 692, 698, 809, 822]}, "dispersion_cm-1": {"(ζ, 0, 0)": {"ζ = 0": [-68, 0, 0, 0, 90, 91, 94, 109, 111, 111, 112, 117, 120, 124, 125, 128, 141, 141, 144, 155, 155, 162, 169, 173, 176, 178, 202, 210, 223, 224, 225, 226, 236, 240, 244, 262, 263, 275, 287, 317, 320, 322, 329, 329, 330, 351, 361, 377, 387, 394, 423, 445, 481, 496, 515, 524, 578, 625, 640, 692, 698, 809, 827], "ζ = 1/2*": [-71, 36, 39, 64, 66, 81, 95, 98, 107, 112, 113, 113, 117, 124, 127, 131, 132, 135, 142, 158, 161, 162, 166, 171, 176, 188, 201, 206, 215, 220, 229, 237, 240, 245, 250, 262, 267, 277, 294, 308, 319, 321, 326, 327, 338, 359, 364, 377, 389, 396, 422, 444, 474, 501, 508, 539, 575, 638, 655, 685, 711, 807, 828], "ζ = 1": [-75, -12, 64, 69, 72, 74, 93, 100, 108, 110, 111, 113, 116, 117, 128, 129, 136, 138, 140, 148, 158, 162, 167, 171, 175, 201, 202, 205, 205, 217, 227, 236, 246, 254, 259, 261, 277, 279, 295, 299, 319, 324, 326, 326, 339, 365, 366, 377, 395, 395, 421, 444, 469, 504, 505, 553, 570, 658, 662, 684, 723, 803, 829]}, "(0, ζ, 0)": {"ζ = 0": [-68, 0, 0, 0, 90, 91, 94, 109, 111, 111, 112, 117, 120, 124, 125, 128, 141, 141, 144, 155, 155, 162, 169, 173, 176, 178, 202, 210, 223, 224, 225, 226, 236, 240, 244, 262, 263, 275, 287, 317, 320, 322, 329, 329, 330, 351, 361, 377, 387, 394, 423, 445, 481, 496, 515, 524, 578, 625, 640, 692, 698, 809, 827], "ζ = 5/12*": [-77, 75, 75, 90, 94, 97, 100, 104, 111, 113, 115, 119, 121, 127, 134, 136, 141, 144, 150, 154, 164, 171, 177, 179, 187, 201, 203, 210, 214, 221, 224, 240, 240, 254, 266, 273, 280, 294, 301, 306, 309, 320, 327, 333, 337, 357, 381, 392, 398, 403, 410, 446, 483, 504, 520, 533, 567, 640, 650, 671, 737, 781, 816], "ζ = 1/2*": [-76, 82, 84, 89, 92, 93, 99, 102, 108, 113, 118, 119, 120, 126, 131, 135, 139, 143, 153, 156, 164, 172, 175, 180, 187, 202, 204, 208, 218, 225, 230, 239, 243, 250, 267, 274, 282, 292, 299, 305, 314, 321, 328, 331, 339, 358, 386, 392, 395, 403, 408, 446, 482, 504, 519, 539, 567, 634, 653, 668, 749, 782, 816], "ζ = 1": [-75, -12, 64, 69, 72, 74, 93, 100, 108, 110, 111, 113, 116, 117, 128, 129, 136, 138, 140, 148, 158, 162, 167, 171, 175, 201, 202, 205, 205, 217, 227, 236, 246, 254, 259, 261, 277, 279, 295, 299, 319, 324, 326, 326, 339, 365, 366, 377, 395, 395, 421, 444, 469, 504, 505, 553, 570, 658, 662, 684, 723, 803, 829]}, "(0, 0, ζ)": {"ζ = 0": [-68, 0, 0, 0, 90, 91, 94, 109, 111, 111, 112, 117, 120, 124, 125, 128, 141, 141, 144, 155, 155, 162, 169, 173, 176, 178, 202, 210, 223, 224, 225, 226, 236, 240, 244, 262, 263, 275, 287, 317, 320, 322, 329, 329, 330, 351, 361, 377, 387, 394, 423, 445, 481, 496, 515, 524, 578, 625, 640, 692, 698, 809, 827], "ζ = 1/4*": [-70, 40, 40, 76, 87, 90, 96, 103, 105, 110, 113, 114, 119, 123, 127, 128, 132, 140, 145, 155, 157, 166, 171, 173, 176, 188, 192, 210, 211, 214, 218, 224, 236, 246, 247, 263, 267, 278, 291, 314, 320, 323, 327, 330, 332, 351, 369, 378, 382, 406, 424, 445, 468, 507, 522, 526, 585, 625, 640, 692, 698, 809, 824], "ζ = 1/2": [-72, 64, 66, 86, 90, 91, 93, 96, 103, 112, 117, 119, 120, 123, 127, 132, 134, 138, 141, 156, 159, 165, 169, 170, 174, 178, 195, 202, 207, 217, 219, 220, 223, 246, 252, 264, 269, 283, 294, 310, 318, 323, 326, 331, 335, 348, 369, 380, 391, 416, 422, 447, 460, 510, 522, 541, 590, 625, 640, 692, 698, 809, 822]}}, "density_of_states": {"bin_width_cm-1": 50, "percent_of_modes": [1, 9, 19, 13, 10, 8, 10, 6, 4, 2, 4, 2, 2, 3, 1, 1, 2], "percent_imaginary": 1.6}, "mean_frequency_cm-1": null, "zero_point_energy_meV_per_atom": null, "vibrational_entropy_J_per_K_mol_atoms": null, "isochoric_heat_capacity_J_per_K_mol_atoms": null}, "structure": {"cell": {"a": 16.535, "b": 5.509, "c": 6.907, "beta": 113.51}, "sites": [["Sr", "4i", 0.1177, 0, 0.7069], ["Sr", "4i", 0.2154, 0, 0.2917], ["Sr", "4i", 0.4514, 0, 0.7074], ["Ti", "2a", 0, 0, 0], ["Ir", "4i", 0.3341, 0, 0.9997], ["O", "4e", 0.25, 0.25, 0], ["O", "4i", 0.0527, 0, 0.3171], ["O", "4i", 0.2806, 0, 0.6743], ["O", "4i", 0.3891, 0, 0.3246], ["O", "8j", 0.0822, 0.248, 0.0003]], "relaxed_in": "r²SCAN", "starting_structure": "a guess, made by putting other elements into another crystal's structure, and relaxing or resizing it with learned potentials"}, "ground_state": {"method": "r²SCAN", "program": "our DFT code", "energy_above_hull_meV_per_atom": 0, "magnetic_order": "ferromagnetic"}, "notes_on_the_results": {"notes": ["The imaginary modes weren't calculated again with more k-points, although too few can make one where the bands are steep.", "There are imaginary modes at 8 of the 8 wavevectors that were calculated. The lowest calculated mode is 81i cm⁻¹ at q = (1/2, 1/2, 1/2). It has 95% of its kinetic energy on O. O moves furthest. So in r²SCAN the crystal would distort at 0 K, but that functional can invent such a mode in a magnetic metal. In our test it gave a stable ferromagnet (hcp Co) a mode of about 250i cm⁻¹ in two codes, where PBEsol has a real one at 266 cm⁻¹.", "The sums over the modes don't count as values, since they need every mode to be real. With every imaginary mode, which is 1.6% of all, taken as a real one of the same size, the sums over the zone give a mean frequency of 287 cm⁻¹, a zero-point energy of 53.4 meV per atom, and at 298 K an entropy of 24.6 and a heat capacity of 20.7 J/(K·mol of atoms). The lowest gap in the spectrum runs from 424 to 442 cm⁻¹.", "It's calculated as a metal, without LO–TO splitting, so if the real crystal has a gap, the top of each band of modes may be too low.", "The forces are those of its calculated ferromagnetic order at 0 K.", "The remaining notes are on the crystal's structure and ground state.", "A distortion to a lower symmetry strains the crystal by up to 0.8% and shifts atoms by up to 0.03 Å, which is averaged out in the structure that is given.", "The ground state's Fermi level lies about 0.5 eV below a gap of about 0.7 eV, with 2 holes between them for every 21 atoms.", "Spin–orbit coupling takes the ground state's density of states at the Fermi level from 0.12 to 0.00 per eV per atom.", "Spin–orbit coupling takes the ground state's largest spin moment from 0.44 to 0.26 μB."]}, "run_times": {"this_property": ["Our DFT code, r²SCAN single point, 307 runs (spin-polarised): from 58 s (21 atoms, 288 k-points) to 7.9 min (42 atoms, 144 k-points) on 16 vCPUs, summing to 15 h.", "phonopy, phonon spectrum and thermal properties from given force constants (21 atoms): 3 s on 4 vCPUs (AMD EPYC).", "phonopy, phonon density of states from given force constants (21 atoms): 3 s on 4 vCPUs (AMD EPYC).", "phonopy, phonon dispersion from given force constants (21 atoms): 2 s on 4 vCPUs (AMD EPYC).", "Together these used 235 vCPU-hours."]}}